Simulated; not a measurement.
{"formula": "Ba3SrRe2O9", "space_group": "P6_3/m", "property": "a calculation that gave no result", "of": {"calculation": "the phonons' Boltzmann equation", "settings": {"functional": "r2SCAN", "temperature": 300, "grain": 100}}, "method": {"name": "the phonons' Boltzmann equation, for the crystal as relaxed in r²SCAN", "program": "dft"}, "notes": ["The remaining notes are on the crystal's structure and ground state.", "The ground state's band edges weren't searched for again with spin–orbit coupling, so its gap with that may be too wide. The ground state's two gaps alone don't show whether spin–orbit coupling has inverted the bands.", "With spin–orbit coupling a gap in r²SCAN is usually too narrow, unless the bands are inverted, so it needn't be nearer the real one than the gap without.", "The magnetic orders were compared without spin–orbit coupling, which is strong on Re, and can change which is lowest.", "r²SCAN can choose the wrong magnetic order, or give one to a crystal that really has none."], "caution": "The crystal's structure or ground state is in some doubt; see the notes after the results.", "structure": {"cell": {"a": 6.062, "c": 14.604}, "sites": [["Ba", "2a", 0, 0, 0.25], ["Ba", "4f", "1/3", "2/3", 0.1086], ["Sr", "2b", 0, 0, 0], ["Re", "4f", "1/3", "2/3", 0.668], ["O", "6h", 0.4665, 0.0073, 0.25], ["O", "12i", 0.1457, 0.3642, 0.6]], "relaxed_in": "r²SCAN", "starting_structure": "a guess, made by putting other elements into another crystal's structure, and relaxing or resizing it with learned potentials"}, "ground_state": {"method": "r²SCAN", "program": "dft", "energy_above_hull_meV_per_atom": 15, "magnetic_order": "antiferromagnetic"}, "notes_on_the_results": {"notes": ["The conductivity isn't settled, since in 2 of the first 2 pairs of displaced supercells the electrons settled with other magnetic moments than the crystal's at rest.", "The remaining notes are on the crystal's structure and ground state.", "Without a U, the gap in r²SCAN of a compound with moments on an open d shell can be several times too narrow."]}, "run_times": {"this_calculation": ["Drawing of randomly displaced supercells: 3 s on 4 vCPUs (AMD EPYC).", "r²SCAN single point, 3 runs (2×2×2 k-mesh, spin-polarised): from 6.3 min (180 atoms) to 29 min (300 atoms) on 16 vCPUs, summing to 48 min.", "r²SCAN single point (300 atoms, 2×2×2 k-mesh, spin-polarised): 16 min on 32 vCPUs (Intel Xeon).", "Together these used 22 vCPU-hours."]}}